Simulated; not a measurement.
{"reaction": "Ta(CH3)3Cl2 + CH3SH → Ta(CH3S)(CH3)2Cl2 + CH4", "what": "Protolysis in the gas: the CH3S of CH3SH takes the place of CH3 on Ta, and that leaves with its H.", "about": "One reaction of two uncharged molecules in the gas. The first is a precursor for atomic layer or chemical vapour deposition, a fragment of one or the product of its earlier exchanges, and the other a co-reactant, etchant, by-product or radical that it may meet. Such reactions run where doses overlap, and are only analogues of those on a surface. The reaction was listed by rule, so the same pair may react faster in another way, and its molecules may never have been made. Each is taken as a monomer, though some, such as BH3 and many of Al's, dimerise. Formulas show which atoms are joined, and no multiple bonds.", "method": {"program": "PySCF 2.15.1, in Gaussian basis sets with density fitting. Elements beyond Kr have scalar-relativistic core potentials, and lighter ones no relativity.", "search": "The learned potential OrbMol-v2 searched each molecule's shapes, conformers and spins. It sought the path from random guesses with the bonds half made, and by drawing the free molecules together, and followed each saddle down on both sides. Isomers of one complex are taken to interconvert freely.", "structures": "The lowest few forms of each molecule and the lowest path's saddles were relaxed in ωB97X-D3(BJ), in def2-TZVP with def2-SVP on C and H. So were that path's intermediates, and the reactants' complex and the deepest one where the potential binds them by over 34 kJ/mol, in one whole spin. That functional also gave the harmonic vibrations (by finite differences), the dipoles, the Mayer bond orders and the Hirshfeld charges, whose free atoms are spherical, spin-restricted Hartree–Fock ones.", "energies": "Single points on those structures in def2-TZVPD, with no counterpoise correction. ωB97M-V is the main method, and each molecule has the spin that is lowest in it. Open shells are unrestricted, and so is a singlet saddle, pair's complex or molecule with a partly filled d shell, where ωB97X-D3(BJ) finds that lower. Those states were tested for stability only in that functional, from which the others start. The d⁰ molecules of Cr, Ru and Os were tested too, unless a doubt says otherwise, but are taken as open shells only where all four functionals prefer that by 8 kJ/mol or more, since exact exchange favours it. Other singlet molecules are restricted and untested. r²SCAN has no exact exchange, and usually puts barriers too low. Spin–orbit coupling is left out, but for the levels of free O, OH and halogen atoms, which are from separate first-order PBE0 runs in our DFT code.", "CCSD(T)": "On restricted Hartree–Fock orbitals with a frozen core, in def2-TZVPP, plus MP2's change on going to def2-QZVPP. It isn't extrapolated to a complete basis. Transition metals' outer s and p shells, and the d shells of Ga to Br and In to I, are correlated in these valence bases with no counterpoise correction, which overbinds their saddles and complexes (by up to 26 kJ/mol, or 39%, in a few tests in MP2).", "thermal_terms": "Ideal gases at 1 bar, of rigid rotors with unscaled harmonic vibrations, each in one conformer. The entropy of modes under about 100 cm⁻¹ is damped by Grimme's formula. All the methods share these terms.", "rates": "Transition-state theory from the free reactants over each saddle, with Eckart's tunnelling. That is in series with their meeting, as hard spheres 5 Å across, and with the products' parting, by detailed balance with such a meeting (or for a single product, with its falling apart at kT/h). They're forward rates, in the limit of high pressure, with any complex in a steady state. An error of 10 kJ/mol changes one eightfold at 300 °C. The shared entropies' error can be tenfold too, and isn't in the spread."}, "known_errors": ["Against measurements on small molecules, ωB97M-V missed three of our five marks. Its reaction enthalpies are off by 7 kJ/mol on average (8%) in 27 cases with no transition metal, which passed, and by 20 (24%) in 14 with one, which missed. Its 16 rates of abstraction are off threefold on average, which passed. Its 12 other rates are off twentyfold, and their changes between like cases by 106%, which missed. The worst are its only two of transition metals: Ti(NMe2)4 with NH3 is ten million times too slow, for no known reason, and Fe(CO)4 with H2, which changes spin, 20,000 times too fast. Its 20 activation energies are off by 7 kJ/mol (42%), which missed. In that order CCSD(T), which lacks that Ti case, is off by 6%, 16%, elevenfold, eightfold and 21%. Four more cases have no calculated rate. Nearly all the rates are of silanes and germanes, and none is of Mo, W, Ru, Rh or Ir, nor of an exchange between centres, a silylation, an addition to an oxo or a transfer of O.", "In 47 random cases with a rate, most of them small, a separate search from other random starts gave one over ten times higher in 1 (2%), by 300,000 times, and over ten times lower in 2.", "DFT refines only the potential's lowest saddle for a stage, unless that fails. "], "molecules": {"Ta(CH3)3Cl2": {"spin": "singlet", "reacting_bonds": ["Ta–C 2.14 Å, order 1.10"], "charges_e": ["Ta +0.68"], "dipole_D": 0.05, "symmetry_number": 6}, "CH3SH": {"spin": "singlet", "reacting_bonds": ["H–S 1.34 Å, order 0.98"], "dipole_D": 1.59, "symmetry_number": 1}, "Ta(CH3S)(CH3)2Cl2": {"spin": "singlet", "reacting_bonds": ["Ta–S 2.36 Å, order 1.22"], "charges_e": ["Ta +0.62"], "dipole_D": 1.49, "symmetry_number": 1}, "CH4": {"spin": "singlet", "reacting_bonds": ["H–C 1.10 Å, order 1.00"], "dipole_D": 0.0, "symmetry_number": 12}}, "reaction_enthalpy_at_298_K_kJ_mol": {"ωB97M-V": -102.2, "PW6B95-D3(BJ)": -111.6, "PBE0-D3(BJ)": -107.5, "r²SCAN-D4": -110.4, "CCSD(T)": -109.4, "range": "9.4 kJ/mol, 9% of their mean size", "signs": "agree"}, "of_which_zero_point_kJ_mol": 7.0, "reaction_entropy_at_298_K_J_mol_K": -19.3, "ωB97M-V_reaction_free_energy_at_1_bar_kJ_mol": {"100 °C": -94.7, "200 °C": -92.3, "300 °C": -89.7, "400 °C": -87.0}, "paths": [{"whole_spin": "singlet", "tries": 128, "path": "The lowest found. A lower one may exist.", "stages": [{"saddle_between": "the reactants' complex and the products' complex, by descents on the potential, whose saddle is like this one", "imaginary_mode_cm-1": "996i", "enthalpy_over_the_free_reactants_at_298_K_kJ_mol": {"ωB97M-V": 60.0, "PW6B95-D3(BJ)": 50.8, "PBE0-D3(BJ)": 42.8, "r²SCAN-D4": 44.4, "CCSD(T)": 50.9, "range": "17.2 kJ/mol, 35% of their mean size", "signs": "agree"}, "of_which_zero_point_kJ_mol": 7.5, "entropy_at_298_K_J_mol_K": -193.1, "parting": ["Ta–C 2.34 Å, order 0.73", "H–S 1.54 Å, order 0.56"], "forming": ["Ta–S 2.57 Å, order 0.67", "H–C 1.50 Å, order 0.28"], "other_bonds_between_the_two": ["Ta–H 2.10 Å, order 0.12"], "charge_on_the_first_reactants_atoms_e": -0.1, "structure_Å": "Ta 0.00 0.00 0.00; C 0.72 -0.38 1.99; H 0.00 -1.03 2.51; H 1.71 -0.86 2.03; H 0.76 0.58 2.52; C -1.92 -1.12 -0.74; H -2.04 -1.41 0.33; H -2.77 -0.48 -1.00; H -1.97 -2.06 -1.30; C 0.68 -2.09 -0.13; H 0.38 -2.70 0.74; H 1.79 -2.00 -0.10; H 0.42 -2.64 -1.04; Cl -1.69 1.35 0.89; Cl 1.55 1.69 -0.32; C -0.24 1.15 -3.09; H 0.54 1.92 -3.06; H -0.61 1.03 -4.12; H -1.08 1.48 -2.45; S 0.43 -0.42 -2.50; H -0.83 -0.86 -1.73"}], "lowest_complexes_found": [{"what": "the reactants' complex", "enthalpy_over_the_free_reactants_at_298_K_kJ_mol": {"ωB97M-V": -24.2, "PW6B95-D3(BJ)": -23.3, "PBE0-D3(BJ)": -23.1, "r²SCAN-D4": -19.2, "range": "5.0 kJ/mol, 22% of their mean size", "signs": "agree"}, "entropy_at_298_K_J_mol_K": -163.2, "parting": ["Ta–C 2.18 Å, order 1.06", "H–S 1.34 Å, order 0.95"], "forming": ["Ta–S 2.79 Å, order 0.39", "H–C 2.71 Å, order 0.00"], "charge_on_the_first_reactants_atoms_e": -0.22}]}], "rates": {"°C": [100, 200, 300, 400], "log10_rate_constant_cm3_per_molecule_and_s": {"ωB97M-V": [-24.5, -22.6, -21.3, -20.3], "PW6B95-D3(BJ)": [-23.2, -21.6, -20.4, -19.6], "PBE0-D3(BJ)": [-22.1, -20.7, -19.7, -19.0], "r²SCAN-D4": [-22.3, -20.9, -19.8, -19.1], "CCSD(T)": [-23.2, -21.6, -20.4, -19.6], "range": [2.4, 1.9, 1.6, 1.3]}, "ωB97M-V_log10_chance_per_collision": [-15.1, -13.2, -11.9, -11.0], "ωB97M-V_limited_at_300_°C_by": "a saddle", "ωB97M-V_tunnelling_factor_at_the_highest_saddle": [2.0, 1.5, 1.3, 1.2]}, "run_times": ["search over shapes, conformers and spins, with the learned potential OrbMol-v2, 4 runs (5 to 16 atoms): 9 to 48 s each on 4 vCPUs (AMD EPYC, Intel Xeon).", "ωB97X-D3(BJ) relaxations and vibrations, and single points in four functionals, in PySCF, 2 runs (15 to 16 atoms): 556 to 2,069 s each on 8 vCPUs (AMD EPYC, Intel Xeon).", "ωB97X-D3(BJ) relaxations and vibrations, and single points in four functionals, in PySCF, 2 runs (5 to 6 atoms): 15 to 39 s each on 4 vCPUs (AMD EPYC).", "search for a reaction's path, with the learned potential OrbMol-v2, 2 runs (21 atoms): 917 to 1,099 s each on 16 vCPUs (AMD EPYC).", "ωB97X-D3(BJ) saddle search and vibrations, and single points in four functionals, in PySCF (21 atoms): 1,720 s on 8 vCPUs (Intel Xeon).", "ωB97X-D3(BJ) relaxation of a complex, its vibrations, and single points in four functionals, in PySCF (21 atoms): 2,138 s on 8 vCPUs (AMD EPYC).", "CCSD(T) in a triple-zeta basis, and MP2 in that and a quadruple-zeta one, in PySCF, 2 runs (16 to 21 atoms): 3,704 to 7,278 s each on 32 vCPUs (AMD EPYC, Intel Xeon).", "CCSD(T) in a triple-zeta basis, and MP2 in that and a quadruple-zeta one, in PySCF (15 atoms): 2,307 s on 16 vCPUs (AMD EPYC).", "CCSD(T) in a triple-zeta basis, and MP2 in that and a quadruple-zeta one, in PySCF, 2 runs (5 to 6 atoms): 7 to 28 s each on 4 vCPUs (AMD EPYC)."]}